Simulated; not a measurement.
{"formula": "W6Mn7", "space_group": "R-3m", "property": "Bader charges", "method": {"name": "r²SCAN, with Bader's analysis of the density", "program": "our DFT code", "known_error": "In our tests on over 100 crystals, our DFT code's and VASP's mean charges of an element differed by 0.01 e in the median, and by about 0.3 e at most, in perchlorates, where our DFT code's match a calculation with all the electrons."}, "notes": ["Sites are numbered by element in the order of the structure's list, and are given only where an element's atoms differ by 0.05 e or more.", "A Bader charge is not an oxidation state: in a salt it's usually smaller, and in an alloy it also counts how the atoms share the space.", "Our own script averages the atoms' charges, and gives any maximum of the density on a bond between two like atoms of a non-metal or metalloid to those atoms.", "Electrons between the atoms, as in an electride, count as an atom's unless the density has a maximum there.", "The values leave out spin–orbit coupling.", "The remaining notes are on the crystal's structure and ground state.", "r²SCAN can give a metal moments that are too large, or that the real one lacks, and can choose the wrong order."], "caution": "The crystal's structure or ground state is in some doubt; see the notes after the results.", "structure": {"cell": {"a": 4.844, "c": 26.337}, "sites": [["W", "6c", 0, 0, 0.1635], ["W", "6c", 0, 0, 0.3518], ["W", "6c", 0, 0, 0.452], ["Mn", "3a", 0, 0, 0], ["Mn", "18h", 0.1616, 0.8384, 0.7426]], "relaxed_in": "r²SCAN", "starting_structure": "a guess, made by putting other elements into another crystal's structure, and relaxing or resizing it with learned potentials"}, "values": {"mean_charges_e": {"W": 0.02, "Mn": -0.01}, "charges_of_unlike_sites_e": {"W1": 0.05, "W2": 0.04, "W3": -0.04}, "mean_basin_volumes_Å3": {"W": 16.6, "Mn": 11.3}}, "ground_state": {"method": "r²SCAN", "program": "our DFT code", "energy_above_hull_meV_per_atom": 101, "magnetic_order": "antiferromagnetic"}, "notes_on_the_results": {"notes": ["The remaining notes are on the crystal's structure and ground state.", "In its magnetic order, a distortion strains the crystal by up to 0.5% and shifts atoms by up to 0.05 Å, which is averaged out in the structure that is given."]}, "run_times": {"this_property": ["Our DFT code, r²SCAN single point with Bader charges (26 atoms, 240 k-points, spin-polarised): 2.1 min on 16 vCPUs (AMD EPYC)."]}}